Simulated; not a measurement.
{"property": "segregation of a dopant, solute or vacancy to a planar fault", "host": "Al3Sc", "host_structure": "L1₂", "fault": "superlattice intrinsic stacking fault on (1 1 1), with a shift of 1/3[-1 -1 2]", "guest": "Ge on a site of Al", "series": ["Guests on sites of Al at the superlattice intrinsic stacking fault on (1 1 1), with a shift of 1/3[-1 -1 2] in L1₂ Al3Sc"], "definition": "A segregation energy is that of the cell with the guest at a site, less that with it at the reference, 10.6 Å from the fault's middle. A negative one means that the fault binds the guest.", "method": "r²SCAN, with plane waves and PAW, in a fixed periodic cell of 120 sites, in which the faults lie 24 Å apart and the guest 10.0 Å from its images. The learned potential PET-MAD, which knows no charge, relaxed 15 starts, with the guest or its neighbours pushed off each site. r²SCAN relaxed every atom, from each ideal site, keeping each start's symmetry. The plane waves faded out smoothly about a cutoff of 360 eV, with Gaussian smearing of 0.2 eV, and energies are taken to zero width. It was relaxed on 3×3×1 k-points, and its energy is on 7×7×2. The DFT code's search for lower electronic states ran on each final structure, on the coarser mesh, and included magnetic ones. PBEsol and RPBE repeated the main sites as single points on r²SCAN's structures, at 300 and 300 eV. The structures were scaled by 0.996 for PBEsol and 1.013 for RPBE, which brings the pure host to that functional's own volume. There is no spin–orbit coupling, and no vibration or temperature. Neighbours are listed out to 3.53 Å, or to 1.22 times the nearest one's distance if that is more.", "known_errors": "These segregation energies haven't been checked against measurements. Wider or longer cells, or denser k-meshes, moved the energies of ten substitutional solutes in nonmagnetic elemental metals by 0.005 eV (5%) on average, and at most by 0.02. Larger cells weren't tried in compounds. A search with three times the starts and no symmetry changed one of 13 cases drawn at random, none of them an interstitial, by over 0.01 eV. That was Ni in TiN, by 0.06, which can leave its site in several directions. A metal's expansion is an estimate, corrected by the finer mesh's stress and a guessed stiffness, and can differ by 0.05 Å from its relaxed structure's.", "segregation_energy_on_the_site_nearest_the_fault's_middle_eV": {"r2SCAN": -0.068, "PBEsol": -0.047, "RPBE": -0.067}, "agreement": "The methods agree on the sign. They span 0.021, or 35% of their mean size.", "sites": [{"height_ang": 1.16, "segregation_energy_eV": {"r2SCAN": -0.068, "PBEsol": -0.047, "RPBE": -0.067}, "r2SCAN": {"without_the_guest": {"neighbours_ang": "2 Al at 2.744, 2 Al at 2.832, 2 Al at 2.854, 2 Sc at 2.891, 1 Sc at 2.910, 1 Sc at 2.919, 2 Al at 3.036", "bader_charge_e": -0.47}, "neighbours_ang": "2 Al at 2.687, 2 Sc at 2.837, 2 Al at 2.857, 2 Al at 2.864, 1 Sc at 2.894, 1 Sc at 2.901, 2 Al at 3.181", "move_off_the_site_ang": 0.09, "bader_charge_e": -1.73, "segregation_on_the_coarser_mesh_eV": -0.067}}, {"height_ang": 3.5, "segregation_energy_eV": {"r2SCAN": 0.029, "PBEsol": 0.016, "RPBE": 0.014}, "r2SCAN": {"without_the_guest": {"neighbours_ang": "2 Al at 2.854, 2 Al at 2.877, 1 Sc at 2.881, 2 Al at 2.886, 3 Sc at 2.890, 2 Al at 2.903", "bader_charge_e": -0.37}, "neighbours_ang": "2 Sc at 2.829, 2 Sc at 2.836, 3 Al at 2.895, 1 Al at 2.900, 2 Al at 2.916, 2 Al at 2.971", "move_off_the_site_ang": 0.04, "bader_charge_e": -1.44, "segregation_on_the_coarser_mesh_eV": 0.008}}, {"height_ang": 5.86, "segregation_energy_eV": {"r2SCAN": -0.018}, "r2SCAN": {"without_the_guest": {"neighbours_ang": "6 Al at 2.888, 4 Sc at 2.892, 2 Al at 2.891", "bader_charge_e": -0.43}, "neighbours_ang": "1 Sc at 2.827, 3 Sc at 2.838, 2 Al at 2.920, 2 Al at 2.928, 4 Al at 2.935", "move_off_the_site_ang": 0.01, "bader_charge_e": -1.45, "segregation_on_the_coarser_mesh_eV": -0.032}}, {"height_ang": 8.22, "segregation_energy_eV": {"r2SCAN": -0.003}, "r2SCAN": {"without_the_guest": {"neighbours_ang": "8 Al at 2.890, 3 Sc at 2.891, 1 Sc at 2.902", "bader_charge_e": -0.42}, "neighbours_ang": "2 Sc at 2.836, 2 Sc at 2.844, 3 Al at 2.927, 3 Al at 2.931, 2 Al at 2.936", "move_off_the_site_ang": 0.0, "bader_charge_e": -1.44, "segregation_on_the_coarser_mesh_eV": -0.017}}, {"height_ang": 10.58, "role": "the reference", "stands_at_eV": 0.0, "r2SCAN": {"without_the_guest": {"neighbours_ang": "8 Al at 2.891, 4 Sc at 2.890", "bader_charge_e": -0.42}, "neighbours_ang": "4 Sc at 2.838, 7 Al at 2.931, 1 Al at 2.935", "move_off_the_site_ang": 0.0, "bader_charge_e": -1.44}}], "change_in_the_fault's_energy_for_each_percent_of_those_sites_mJ_per_m2": {"about": "It's an estimate for dilute guests spread at random, with no segregation. One part sums the energies on the 6 atomic planes of Al nearest the fault, and is uncertain by about 0.5, from the reference alone. The other is from the fault's own stress, as each per cent changes the lattice by −0.012%, taken as alike along all axes.", "r2SCAN": -1.4, "its_parts": {"from_the_sites": -1.9, "from_the_lattice": 0.5}}, "relaxation_volume_at_the_reference_from_the_cell's_pressure_r2SCAN_ang3": -0.8, "clean_fault_r2SCAN": {"energy_mJ_per_m2": 224, "expansion_along_the_normal_ang": -0.08, "volume_for_each_site_ang3": 17.03}, "perfect_crystal_r2SCAN": {"space_group": "Pm-3m (221)", "unstrained_cell_to_which_the_indices_refer": {"a_ang": 4.087, "b_ang": 4.087, "c_ang": 4.087, "alpha": 90.0, "beta": 90.0, "gamma": 90.0}, "bulk_modulus_at_fixed_shape_and_sites_GPa": 94}, "structures_r2SCAN": {"about": "The atoms are those nearest the guest, in Å from it, with z along the fault's normal.", "cell_ang": [[8.669, -5.005, 0.0], [0.0, 10.01, 0.0], [-2.89, -1.668, 23.551]], "at_a_height_of_1.16_ang": ["Ge 0.000 0.000 0.000", "Al -1.319 2.339 -0.013", "Al -2.688 -0.030 -0.014", "Sc 1.577 2.357 -0.035", "Sc -1.254 -2.546 -0.035", "Al 0.063 1.554 -2.394", "Al -1.317 -0.832 -2.396", "Al 0.158 1.605 2.364", "Al -1.314 -0.943 2.367", "Sc 1.574 -0.913 2.251", "Sc 1.571 -0.908 -2.264", "Al 3.180 -0.039 -0.014", "Al 1.623 -2.737 -0.013", "Al -2.673 1.541 -2.361", "Al -2.749 1.584 2.327", "Al 3.036 1.577 2.322", "Al 0.149 -3.423 2.322", "Al 3.115 1.534 -2.353", "Al 0.227 -3.468 -2.353", "Al 0.164 -0.095 -4.693", "Sc -4.190 2.417 -0.035", "Sc -1.290 4.078 2.321", "Sc -4.180 -0.928 2.321", "Sc -1.287 4.080 -2.337", "Sc -1.294 0.746 4.677", "Al -2.726 -3.425 2.317", "Al 1.600 0.739 4.674", "Al 0.158 -1.757 4.675", "Al 1.601 4.159 -2.353", "Al 0.231 -5.068 -0.015"], "at_the_reference": ["Ge 0.000 0.000 0.000", "Sc -1.421 0.821 -2.314", "Sc 1.418 2.458 0.000", "Sc -1.420 -2.456 0.001", "Sc 1.416 -0.820 2.320", "Al 0.009 -1.690 -2.392", "Al 2.929 -0.003 -0.006", "Al 1.467 -2.535 -0.007", "Al 1.469 0.837 -2.393", "Al -0.012 1.691 2.395", "Al -2.932 0.004 0.011", "Al -1.471 2.537 0.009", "Al -1.473 -0.838 2.396", "Al 2.882 1.666 2.361", "Al -2.890 -1.665 -2.358", "Al -0.004 -3.333 2.361", "Al -0.003 3.335 -2.358", "Al 2.889 -1.667 -2.360", "Al -2.895 1.669 2.363", "Al 2.883 -3.334 2.362", "Al -0.005 1.665 -4.717", "Al -2.887 3.335 -2.358", "Sc 4.333 -2.502 0.001", "Al -1.445 -0.829 -4.719", "Al 2.893 3.337 -2.353", "Al -0.002 5.006 0.002", "Al -2.897 -3.336 2.356", "Al -0.003 -1.666 4.722", "Al 1.439 0.833 4.724", "Sc 1.445 -4.175 -2.359"]}, "run_times": ["r²SCAN relaxation of the perfect crystal, in the DFT code (4 atoms): 14 s on 8 vCPUs (AMD EPYC).", "a search of a boundary's structures on the learned potential PET-MAD (40 atoms): 38 s on 16 vCPUs (Intel Xeon).", "r²SCAN relaxation of a fault, with single points of it and of the perfect crystal, in the DFT code (40 atoms): 290 s on 16 vCPUs (AMD EPYC).", "a search of a guest's sites and forms on the learned potential PET-MAD (120 atoms): 33 s on 16 vCPUs (AMD EPYC).", "r²SCAN runs of the wide cell without a guest, in the DFT code, 2 runs (120 atoms): 127 to 157 s each on 16 vCPUs (AMD EPYC, Intel Xeon).", "r²SCAN relaxation and single point of a guest at one site, in the DFT code, 5 runs (120 atoms): 570 to 2,057 s each on 16 vCPUs (Intel Xeon).", "PBEsol search for the perfect crystal's volume, in the DFT code (4 atoms): 5 s on 8 vCPUs (AMD EPYC).", "PBEsol single points on r²SCAN's structures, in the DFT code, 3 runs (120 atoms): 264 to 334 s each on 16 vCPUs (AMD EPYC, Intel Xeon, Intel Xeon 6975P-C).", "RPBE search for the perfect crystal's volume, in the DFT code (4 atoms): 6 s on 8 vCPUs (AMD EPYC).", "RPBE single points on r²SCAN's structures, in the DFT code, 3 runs (120 atoms): 253 to 1,174 s each on 16 vCPUs (Intel Xeon, Intel Xeon 6975P-C)."]}